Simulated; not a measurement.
{"material": "Pbcn BiVO₄(010) on Fm-3m CdO(100)", "family": "junctions of semiconductors and insulators", "design": {"substrate": "CdO", "film": "BiVO4 Pbcn", "fit": 1}, "method": "One abrupt interface between two stoichiometric slabs in vacuum, at 0 K, with the film strained to the substrate. Indices are on the axes of each space group's standard setting. Each crystal was relaxed beforehand in r²SCAN+rVV10 in VASP. The learned potential PET-MAD ranked its faces and endings, and with D3 chose the arrangement, and but for magnetic metals and some other magnets set the film's thinning and inner displacements and each slab's far face, which DFT holds as they are. r²SCAN+rVV10 in our DFT code (PAW, 480 eV, dipole correction) relaxed up to 6 Å on each side of the interface, and the same atoms of each slab alone, for up to three pairs of endings. The values are those of the pair with the highest work of separation less the cost of its two cuts, which is the potential's less what the bare slabs gain in DFT. Band edges are those of the unstrained bulk crystals in HSE06, plus any spin–orbit shift from r²SCAN in VASP, lined up by the atoms' potentials in each slab's middle, and followed to the interface along any field there.", "check_against_measurements": {"summary": "The valence offsets were compared with published measurements on 103 pairs, whatever face was measured, and the conduction offsets on 40, many of them derived from measured gaps. They were 0.91 and 0.93 eV off (root mean square). Half of the valence offsets were within 0.38 eV, but 19 missed by over 1 eV, and the worst by 3.9 eV. Sorted afterwards, those with a face that is said to be made neutral by a partly filled plane, or with a warning of a field, did no better than predicting no change, and those with a gap of over 6 eV were about 1.2 eV off. The work and the dipole are unchecked. About a fifth of the library was added after this comparison: most of its magnets, ordered alloys and semimetals, every crystal of over 24 atoms, and those with Pr, Nd or a noble gas.", "properties": {"valence offset": {"bar": "missed, with a mean error in a change of 0.92 eV, against a bar of 0.35 and 1.76 for predicting no change", "least_change_taken_as_resolved": "0.95 eV"}, "conduction offset": {"bar": "missed, with a mean error in a change of 0.70 eV, against a bar of 0.35 and 1.42 for predicting no change", "least_change_taken_as_resolved": "0.95 eV"}}}, "warnings": ["Nothing tests how far the two crystals would react in time, or whether this interface could be grown. Other faces, endings or oxygen contents can give very different values."], "caution": "Some of these results are doubtful; see the notes after them.", "substrate": {"formula": "CdO", "space_group": "Fm-3m", "lattice_lengths_A": [4.706, 4.706, 4.706], "face": "(100)", "cells_in_the_ending": 1, "outer_planes_before_relaxing": "CdO, CdO at 2.4 Å", "on_the_relaxed_bare_face": "each element's outermost atom lies at a depth of 0.0 Å for O and 0.0 Å for Cd", "hse06_gap_eV": 0.88, "r2scan_rvv10_gap_without_spin_orbit_coupling_eV": 0.06, "spin_orbit_coupling_included": true, "bare_ionisation_energy_eV": 5.72, "bare_electron_affinity_eV": 4.84}, "film": {"formula": "BiVO4", "space_group": "Pbcn", "lattice_lengths_A": [5.014, 11.925, 5.257], "face": "(010)", "cells_in_the_ending": 1, "outer_planes_before_relaxing": "O₂, BiV at 1.0 Å, O₂ at 1.9 Å, O₂ at 2.7 Å", "on_the_relaxed_bare_face": "each element's outermost atom lies at a depth of 0.0 Å for O, 1.0 Å for V and 1.0 Å for Bi", "note": "The lattice lengths are the unstrained crystal's, and the bare levels the strained film's.", "hse06_gap_eV": 3.55, "r2scan_rvv10_gap_without_spin_orbit_coupling_eV": 2.7, "spin_orbit_coupling_included": true, "bare_ionisation_energy_eV": 8.12, "bare_electron_affinity_eV": 4.58}, "fit": "2 cells of BiVO₄(010) on 5 of CdO(100), with [101] along [01-3], in 55.4 Å² and 196 atoms; the film is strained by +4.9% and +0.1% in the plane and −1.9% along its normal", "values": {"valence_offset_eV": -1.27, "conduction_offset_eV": 1.4, "work_of_separation_J_per_m2": 0.78, "shortest_distance_across_A": 2.11, "interface_dipole_eV": 1.13, "alignment": "straddling (type I), with the lower conduction edge in CdO and the higher valence edge in CdO"}, "standard_errors": {}, "definitions": {"valence_offset_eV": "The film's valence edge less the substrate's.", "conduction_offset_eV": "The film's conduction edge less the substrate's.", "work_of_separation_J_per_m2": "The energy to part the interface into two relaxed slabs, with the film still strained.", "shortest_distance_across_A": "The shortest distance between an atom of the substrate and one of the film.", "interface_dipole_eV": "How far joining raises the film's levels against the substrate's, from where a common vacuum level puts them."}, "search": ["the learned potential PET-MAD, with D3's dispersion, relaxed 32 placings, and has a work of separation of 0.69 J/m² for this one", "CdO ends, before relaxing and in one cell of its face, in CdO, CdO at 2.4 Å", "BiVO₄ ends, before relaxing and in one cell of its face, in O₂, BiV at 1.0 Å, O₂ at 1.9 Å, O₂ at 2.7 Å"], "other_endings": [], "bonding": "shortest distance across 2.11 Å (Bi–O, the film's atom first); contacts within 1.17 times their covalent radii and 0.7 Å of both atoms' shortest: Bi–O 1.8 per nm² at 2.11 Å, O–Cd 3.6 per nm² at 2.22–2.32 Å", "structure": {"cell_A": [[3.327, 6.655, 0.0], [-6.655, 3.327, 0.0], [0.0, 0.0, 60.48]], "symbols": "Cd O Cd O Cd O Cd O Cd O Cd O Cd O Cd O Cd O Cd O Cd O Cd O Cd O Cd O Cd O Cd O Cd O Cd O Cd O Cd O Cd O Cd O Cd O Cd O Cd O Cd O Cd O Cd O Cd O Cd O Cd O Cd O Cd O Cd O Cd O Cd O Cd O Cd O Cd O Cd O Cd O Cd O Cd O Cd O Cd O Cd O Cd O Cd O Cd O Cd O O O Bi V O O O O V Bi O O O O Bi V O O O O V Bi O O O O Bi V O O O O V Bi O O O O Bi V O O O O V Bi O O O O Bi V O O O O V Bi O O O O Bi V O O O O V Bi O O O O Bi V O O O O V Bi O O O O Bi V O O O O V Bi O O", "substrate_atoms": 100, "positions_from_the_learned_potential_A": [[-1.66, 4.99, 7.4], [-3.33, 3.33, 7.4], [-3.33, 3.33, 9.73], [-1.67, 4.99, 9.74], [-1.66, 4.99, 12.07], [-3.33, 3.33, 12.07], [-3.33, 3.33, 14.42], [-1.66, 4.99, 14.42], [-1.66, 4.99, 16.77], [-3.33, 3.33, 16.77], [-3.33, 3.33, 19.13], [-1.66, 4.99, 19.13], [-1.66, 4.99, 21.48], [-3.33, 3.33, 21.48], [-3.33, 3.33, 23.83], [-1.66, 4.99, 23.83], [-1.65, 5.01, 26.14], [-3.4, 3.31, 26.16], [-3.28, 3.37, 28.4], [-1.66, 5.06, 28.38], [-1.66, 8.32, 7.4], [-3.33, 6.65, 7.4], [-3.33, 6.65, 9.73], [-1.67, 8.32, 9.74], [-1.66, 8.32, 12.07], [-3.33, 6.65, 12.07], [-3.33, 6.65, 14.42], [-1.66, 8.32, 14.42], [-1.66, 8.32, 16.77], [-3.33, 6.65, 16.77], [-3.33, 6.65, 19.13], [-1.66, 8.32, 19.13], [-1.66, 8.32, 21.48], [-3.33, 6.65, 21.48], [-3.33, 6.65, 23.83], [-1.66, 8.32, 23.83], [-1.66, 8.29, 26.15], [-3.3, 6.68, 26.18], [-3.36, 6.58, 28.59], [-1.59, 8.15, 29.04], [-4.99, 4.99, 7.4], [-3.33, 9.98, 7.4], [3.32, 6.65, 9.73], [-5.0, 4.99, 9.74], [-4.99, 4.99, 12.07], [0.0, 0.0, 12.07], [0.0, 0.0, 14.42], [-4.99, 4.99, 14.42], [-4.99, 4.99, 16.77], [0.0, 0.0, 16.77], [0.0, 0.0, 19.13], [-4.99, 4.99, 19.13], [-4.99, 4.99, 21.48], [0.0, 0.0, 21.48], [0.0, 0.0, 23.83], [-4.99, 4.99, 23.83], [-5.01, 5.02, 26.18], [-3.28, 9.92, 26.22], [-0.05, 0.08, 28.57], [-5.06, 5.03, 28.45], [1.66, 4.99, 7.4], [-0.0, 3.33, 7.4], [-0.0, 3.33, 9.73], [1.66, 4.99, 9.74], [1.66, 4.99, 12.07], [-0.0, 3.33, 12.07], [-0.0, 3.33, 14.42], [1.66, 4.99, 14.42], [1.66, 4.99, 16.77], [-0.0, 3.33, 16.77], [-0.0, 3.33, 19.13], [1.66, 4.99, 19.13], [1.66, 4.99, 21.48], [-0.0, 3.33, 21.48], [-0.0, 3.33, 23.83], [1.66, 4.99, 23.83], [1.67, 4.98, 26.2], [-0.01, 3.35, 26.14], [-0.06, 3.36, 28.54], [1.72, 4.93, 28.51], [-1.66, 1.66, 7.4], [-0.0, 6.65, 7.4], [-0.0, 6.65, 9.73], [-1.67, 1.66, 9.74], [-1.66, 1.66, 12.07], [-0.0, 6.65, 12.07], [-0.0, 6.65, 14.42], [-1.66, 1.66, 14.42], [-1.66, 1.66, 16.77], [-0.0, 6.65, 16.77], [-0.0, 6.65, 19.13], [-1.66, 1.66, 19.13], [-1.66, 1.66, 21.48], [-0.0, 6.65, 21.48], [-0.0, 6.65, 23.83], [-1.66, 1.66, 23.83], [-1.65, 1.66, 26.15], [-0.0, 6.7, 26.19], [0.11, 6.57, 28.58], [-1.68, 1.69, 28.39], [0.32, 2.37, 53.08], [1.94, 4.51, 52.95], [2.75, 6.54, 52.03], [1.12, 3.34, 52.06], [-4.27, 5.62, 51.22], [-0.16, 4.26, 51.13], [2.37, 5.2, 50.32], [-1.8, 6.47, 50.35], [-3.01, 7.49, 49.53], [0.27, 5.83, 49.44], [-2.19, 8.49, 48.47], [-3.86, 6.47, 48.52], [1.55, 5.5, 47.2], [-5.99, 4.45, 47.2], [-3.04, 7.47, 46.28], [0.28, 5.81, 46.14], [-0.1, 4.27, 45.31], [-4.33, 5.69, 45.32], [-1.83, 6.52, 44.52], [2.39, 5.1, 44.52], [2.78, 6.64, 43.69], [1.11, 3.32, 43.55], [-3.49, 5.28, 42.64], [-5.93, 3.0, 42.64], [0.38, 2.23, 41.34], [1.85, 4.39, 41.34], [2.77, 6.64, 40.43], [1.11, 3.31, 40.28], [-4.25, 5.7, 39.45], [-0.18, 4.25, 39.45], [2.31, 5.08, 38.68], [-1.75, 6.53, 38.68], [-3.05, 7.47, 37.86], [0.28, 5.8, 37.71], [-2.31, 8.55, 36.8], [-3.78, 6.39, 36.79], [1.72, 5.4, 35.54], [-5.98, 4.54, 35.58], [-3.17, 7.72, 34.7], [0.42, 5.78, 34.43], [-0.06, 4.24, 33.65], [-4.45, 5.81, 33.76], [-2.78, 6.1, 31.27], [2.2, 5.2, 32.8], [2.23, 6.82, 31.97], [1.09, 3.28, 32.01], [-3.54, 3.46, 30.6], [-3.13, 9.77, 30.86], [-1.34, 7.37, 53.08], [-3.05, 2.84, 52.95], [-2.24, 4.88, 52.03], [-0.54, 8.33, 52.06], [0.72, 7.28, 51.22], [-5.15, 2.59, 51.13], [-2.62, 3.53, 50.32], [-0.13, 1.48, 50.35], [-1.35, 2.5, 49.53], [-4.72, 4.16, 49.44], [-0.53, 3.5, 48.47], [-2.19, 1.48, 48.52], [-3.44, 3.84, 47.2], [-1.0, 6.12, 47.2], [-1.38, 2.48, 46.28], [-4.71, 4.15, 46.14], [-5.09, 2.61, 45.31], [0.66, 7.35, 45.32], [-0.17, 1.53, 44.52], [-2.6, 3.44, 44.52], [-2.21, 4.98, 43.69], [-0.55, 8.31, 43.55], [1.51, 6.94, 42.64], [-0.94, 4.67, 42.64], [-1.29, 7.22, 41.34], [-3.14, 2.72, 41.34], [-2.22, 4.97, 40.43], [-0.55, 8.3, 40.28], [0.74, 7.36, 39.45], [-5.17, 2.59, 39.45], [-2.68, 3.42, 38.68], [-0.09, 1.54, 38.68], [-1.38, 2.48, 37.86], [-4.71, 4.13, 37.71], [-0.65, 3.56, 36.8], [-2.12, 1.4, 36.79], [-3.47, 3.75, 35.57], [-0.86, 6.15, 35.41], [-1.55, 2.63, 34.58], [-4.74, 4.21, 34.52], [-5.28, 2.8, 33.67], [0.75, 7.25, 33.59], [-0.44, 1.68, 32.67], [-2.63, 3.87, 33.04], [-2.37, 4.44, 31.46], [-1.42, 8.37, 31.13], [0.93, 7.01, 30.97], [-0.79, 4.1, 30.93]], "relaxed_positions_A": [[-1.66, 4.99, 7.4], [-3.33, 3.33, 7.4], [-3.33, 3.33, 9.73], [-1.67, 4.99, 9.74], [-1.66, 4.99, 12.07], [-3.33, 3.33, 12.07], [-3.33, 3.33, 14.42], [-1.66, 4.99, 14.42], [-1.66, 4.99, 16.77], [-3.33, 3.33, 16.77], [-3.33, 3.33, 19.13], [-1.66, 4.99, 19.13], [-1.66, 4.99, 21.48], [-3.33, 3.33, 21.48], [-3.33, 3.33, 23.83], [-1.66, 4.99, 23.83], [-1.66, 5.01, 26.14], [-3.4, 3.3, 26.15], [-3.29, 3.37, 28.39], [-1.67, 5.06, 28.38], [-1.66, 8.32, 7.4], [-3.33, 6.65, 7.4], [-3.33, 6.65, 9.73], [-1.67, 8.32, 9.74], [-1.66, 8.32, 12.07], [-3.33, 6.65, 12.07], [-3.33, 6.65, 14.42], [-1.66, 8.32, 14.42], [-1.66, 8.32, 16.77], [-3.33, 6.65, 16.77], [-3.33, 6.65, 19.13], [-1.66, 8.32, 19.13], [-1.66, 8.32, 21.48], [-3.33, 6.65, 21.48], [-3.33, 6.65, 23.83], [-1.66, 8.32, 23.83], [-1.67, 8.29, 26.15], [-3.3, 6.69, 26.19], [-3.36, 6.58, 28.59], [-1.59, 8.15, 29.04], [-4.99, 4.99, 7.4], [-3.33, 9.98, 7.4], [3.32, 6.65, 9.73], [-5.0, 4.99, 9.74], [-4.99, 4.99, 12.07], [0.0, 0.0, 12.07], [0.0, 0.0, 14.42], [-4.99, 4.99, 14.42], [-4.99, 4.99, 16.77], [0.0, 0.0, 16.77], [0.0, 0.0, 19.13], [-4.99, 4.99, 19.13], [-4.99, 4.99, 21.48], [0.0, 0.0, 21.48], [0.0, 0.0, 23.83], [-4.99, 4.99, 23.83], [-5.02, 5.02, 26.18], [-3.29, 9.92, 26.22], [-0.06, 0.07, 28.57], [-5.07, 5.03, 28.46], [1.66, 4.99, 7.4], [-0.0, 3.33, 7.4], [-0.0, 3.33, 9.73], [1.66, 4.99, 9.74], [1.66, 4.99, 12.07], [0.0, 3.33, 12.07], [0.0, 3.33, 14.42], [1.66, 4.99, 14.42], [1.66, 4.99, 16.77], [0.0, 3.33, 16.77], [0.0, 3.33, 19.13], [1.66, 4.99, 19.13], [1.66, 4.99, 21.48], [0.0, 3.33, 21.48], [0.0, 3.33, 23.83], [1.66, 4.99, 23.83], [1.67, 4.98, 26.2], [-0.01, 3.35, 26.14], [-0.07, 3.35, 28.54], [1.72, 4.93, 28.52], [-1.66, 1.66, 7.4], [-0.0, 6.65, 7.4], [-0.0, 6.65, 9.73], [-1.67, 1.66, 9.74], [-1.66, 1.66, 12.07], [0.0, 6.65, 12.07], [0.0, 6.65, 14.42], [-1.66, 1.66, 14.42], [-1.66, 1.66, 16.77], [0.0, 6.65, 16.77], [0.0, 6.65, 19.13], [-1.66, 1.66, 19.13], [-1.66, 1.66, 21.48], [0.0, 6.65, 21.48], [0.0, 6.65, 23.83], [-1.66, 1.66, 23.83], [-1.65, 1.66, 26.15], [-0.01, 6.69, 26.19], [0.1, 6.57, 28.58], [-1.69, 1.69, 28.38], [0.34, 2.36, 53.06], [1.96, 4.49, 52.92], [2.77, 6.53, 52.01], [1.14, 3.33, 52.04], [-4.25, 5.61, 51.2], [-0.14, 4.24, 51.11], [2.39, 5.18, 50.29], [-1.78, 6.45, 50.33], [-2.99, 7.48, 49.51], [0.29, 5.81, 49.41], [-2.18, 8.47, 48.45], [-3.84, 6.45, 48.5], [1.57, 5.49, 47.18], [-5.97, 4.44, 47.17], [-3.02, 7.45, 46.26], [0.3, 5.79, 46.12], [-0.08, 4.26, 45.28], [-4.31, 5.67, 45.3], [-1.82, 6.5, 44.49], [2.41, 5.09, 44.5], [2.8, 6.62, 43.67], [1.13, 3.3, 43.53], [-3.47, 5.27, 42.61], [-5.91, 2.99, 42.61], [0.4, 2.22, 41.32], [1.86, 4.37, 41.32], [2.79, 6.62, 40.41], [1.13, 3.29, 40.25], [-4.23, 5.68, 39.43], [-0.16, 4.24, 39.43], [2.33, 5.07, 38.66], [-1.74, 6.52, 38.66], [-3.03, 7.46, 37.84], [0.3, 5.78, 37.68], [-2.3, 8.54, 36.77], [-3.76, 6.38, 36.77], [1.74, 5.41, 35.52], [-5.97, 4.53, 35.57], [-3.17, 7.72, 34.66], [0.44, 5.77, 34.41], [-0.05, 4.23, 33.63], [-4.46, 5.8, 33.73], [-2.77, 6.1, 31.26], [2.2, 5.2, 32.8], [2.22, 6.83, 31.96], [1.09, 3.28, 32.0], [-3.54, 3.46, 30.59], [-3.14, 9.76, 30.85], [-1.33, 7.35, 53.06], [-3.03, 2.83, 52.92], [-2.22, 4.87, 52.01], [-0.52, 8.32, 52.04], [0.74, 7.27, 51.2], [-5.14, 2.58, 51.11], [-2.6, 3.52, 50.29], [-0.12, 1.46, 50.33], [-1.33, 2.48, 49.51], [-4.7, 4.15, 49.41], [-0.51, 3.48, 48.45], [-2.18, 1.46, 48.5], [-3.42, 3.82, 47.18], [-0.98, 6.1, 47.17], [-1.36, 2.46, 46.26], [-4.69, 4.13, 46.12], [-5.07, 2.6, 45.28], [0.68, 7.34, 45.3], [-0.15, 1.51, 44.49], [-2.58, 3.42, 44.5], [-2.19, 4.96, 43.67], [-0.54, 8.3, 43.53], [1.52, 6.93, 42.61], [-0.92, 4.65, 42.61], [-1.27, 7.21, 41.32], [-3.13, 2.71, 41.32], [-2.2, 4.96, 40.41], [-0.53, 8.29, 40.25], [0.76, 7.35, 39.43], [-5.15, 2.57, 39.43], [-2.66, 3.4, 38.66], [-0.07, 1.53, 38.66], [-1.37, 2.46, 37.84], [-4.69, 4.12, 37.68], [-0.63, 3.55, 36.77], [-2.1, 1.39, 36.77], [-3.46, 3.74, 35.56], [-0.84, 6.13, 35.4], [-1.55, 2.63, 34.55], [-4.73, 4.2, 34.5], [-5.27, 2.78, 33.65], [0.76, 7.24, 33.57], [-0.44, 1.69, 32.65], [-2.63, 3.86, 33.03], [-2.37, 4.44, 31.45], [-1.42, 8.37, 31.13], [0.93, 7.03, 30.95], [-0.79, 4.1, 30.91]], "largest_force_eV_per_A": 0.066}, "notes_on_the_results": {"known_limit": "Our DFT code often warns that a k-mesh, which is shifted off Γ, lacks the crystal's symmetry. For 107 bulk crystals with that warning, the HSE06 gaps were within 0.1 eV of VASP's. Its effect on the slabs is untested. Pbcn BiVO₄'s gap here, which adds spin–orbit shifts from r²SCAN in VASP to HSE06's edges at a set of k-points, is probably wider than HSE06's own. ", "warnings": ["r²SCAN all but closes CdO's gap, so its edges are less sure.", "The joined cell has rearranged, moving an atom of O in BiVO₄ by 1.9 Å, and another search could end elsewhere."]}, "run_times": ["structure search with the learned potential PET-MAD and D3 (196 atoms): 630 s on 16 vCPUs (AMD EPYC).", "r²SCAN+rVV10 potentials and edges of a bulk crystal in our DFT code, 2 runs (2 to 24 atoms): 6 to 9 s each on 16 vCPUs (AMD EPYC).", "HSE06 band edges of a bulk crystal in our DFT code (2 atoms): 5 s on 16 vCPUs (AMD EPYC).", "HSE06 band edges of a bulk crystal in our DFT code (24 atoms): 12 s on 60 vCPUs (AMD EPYC).", "r²SCAN+rVV10 relaxation of a slab in our DFT code, 3 runs (96 to 196 atoms): 89 to 455 s each on 16 vCPUs (Intel Xeon).", "r²SCAN+rVV10 single point of a slab in our DFT code (196 atoms): 290 s on 60 vCPUs (Intel Xeon).", "r²SCAN+rVV10 single point of a slab in our DFT code, 2 runs (96 to 100 atoms): 113 to 144 s each on 16 vCPUs (Intel Xeon)."]}